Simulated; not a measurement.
{"title": "F dissolved in β-Ta, between its sites and at its vacancies", "series": ["F in elemental metals, at vacancies", "F in elemental metals, between the sites", "Light impurities in β-Ta, at vacancies", "Light impurities in β-Ta, between the sites"], "method": "Plane-wave PAW DFT in VASP 6.6.1, in a neutral periodic cell of the ideal crystal, of fixed size, with no spin–orbit coupling. The supercells have no spin, though PBEsol tested the guest's main structures for a moment. The learned potentials PET-OMat-S 1.0 and PET-MAD-S 1.6 proposed structures and shaped the optimiser's steps, and give none of the values. r²SCAN relaxed them with quicker settings: a coarse 2×2×2 k-mesh, a smearing of 0.2 eV, a cutoff of 400 eV, and softer PAW datasets, some with fewer semicore shells. Those also gave the guest's force constants, by central differences with the host held still. Its final energies are single points at 500 eV, with the recommended or harder datasets, on a 4×4×4 mesh in the coarse mesh's density (Harris's energy), extrapolated from a smearing of 0.1 eV to none. For those each structure was given any symmetry that it had within 0.1 Å, and stretched to those datasets' lattice, which was relaxed at 800 eV. r²SCAN+rVV10, PBEsol and RPBE gave single points at those structures on the coarse mesh, stretched to each one's own lattice (for r²SCAN+rVV10 only to first order, by the pressure), and take r²SCAN's correction for the mesh and its force constants. Each relaxed its own gases and elements.", "search": "Each potential relaxed the guest from starts all over the crystal and within 2.8 Å of each vacancy, and shook the lowest forms. r²SCAN screened the unlike low ones by single points, and relaxed the likeliest. A lower form can be missed, and the guest meets no other defect or guest. Twenty random cases were searched again, harder and from another seed but with the same potentials. They gave no lower interstitial, and one trap that was 0.04 eV lower. ", "definitions": "A solution energy is that of putting one guest atom in the crystal, in the lowest form found, and is positive where that costs energy. It's static unless it has the zero-point energies, of the guest and the gas alone. At a vacancy the guest may take the empty site or lie beside it, and the removed atom joins the host. A binding energy is that gained when an interstitial guest meets a vacancy that is already there. A solubility is the guests per host atom in equilibrium with 1 bar of each named gas, for an ideal gas and guests that don't meet. Above about −2 it only says how far the guest's activity must fall for the solution to be dilute, and any compound that the guest forms with the host would cap it. Values at a temperature count the guest's own harmonic vibrations and its equivalent places, but not the host's vibrations, expansion, melting or changes of phase, which can be worth a decade or two. A relaxation volume is the defect's swelling of the crystal at a fixed shape: the rise in the cell's pressure times its volume, over the bulk modulus for an even scaling of the perfect crystal. A free crystal's can differ much where the crystal is anisotropic or its atoms shift under pressure, and a small one even in sign. The strain energy is roughly what the even swelling would release, and hasn't been taken off.", "known_errors": "We found no sound measurement for this sort of guest and host, so these values are unchecked. In tests, a still finer mesh moved solution and binding energies by up to 0.07 eV (6%) in eight cases, harder datasets at 600 eV by up to 0.04 eV (1%) in six, and a self-consistent density moved five solution energies by up to 0.03 eV (1%). Seventeen metals' vacancies were within 3% of a second program's. The fine mesh's own correction can be 0.6 eV (20 to 60%), so the other methods, which borrow it, aren't wholly independent. The cell's size wasn't tested. Relaxation volumes come from the coarse mesh, and were up to 12% off for five interstitials, and probably about 20% for copper's vacancy, though one doubtful test gave 50%.", "host": {"name": "β-Ta", "structure": "σ type (the β phase)", "space_group": "P4_2/mnm (136)", "r²SCAN lattice constants, Å": [10.221, 10.221, 5.308], "r²SCAN bulk modulus, under a uniform stretch with no relaxation, GPa": 206, "supercell": "120 sites, about 14 Å or more from their images"}, "forms": {"as an interstitial": {"solution energy, eV": {"from F₂ gas": {"static": {"r²SCAN": -1.91, "r²SCAN+rVV10": -1.99, "PBEsol": -1.51, "RPBE": -1.09}, "with zero-point energies": {"r²SCAN": -1.87, "r²SCAN+rVV10": -1.95, "PBEsol": -1.47, "RPBE": -1.05}}, "from HF, leaving H₂": {"static": {"r²SCAN": 0.91, "r²SCAN+rVV10": 0.83, "PBEsol": 1.29, "RPBE": 1.6}, "with zero-point energies": {"r²SCAN": 0.87, "r²SCAN+rVV10": 0.79, "PBEsol": 1.25, "RPBE": 1.57}}}, "agreement": "r²SCAN, r²SCAN+rVV10, PBEsol and RPBE put the static solution energy from F₂ gas from -1.99 to -1.09 eV, a spread of 47% of r²SCAN's value.", "log₁₀ of the solubility in this form": {"under F₂": {"100 °C": {"r²SCAN": 20.6, "r²SCAN+rVV10": 21.6, "PBEsol": 15.2, "RPBE": 9.5}, "400 °C": {"r²SCAN": 9.3, "r²SCAN+rVV10": 9.8, "PBEsol": 6.3, "RPBE": 3.1}, "800 °C": {"r²SCAN": 4.1, "r²SCAN+rVV10": 4.4, "PBEsol": 2.2, "RPBE": 0.2}}, "under HF and H₂": {"100 °C": {"r²SCAN": -16.9, "r²SCAN+rVV10": -15.7, "PBEsol": -21.9, "RPBE": -26.2}, "400 °C": {"r²SCAN": -11.6, "r²SCAN+rVV10": -11.0, "PBEsol": -14.5, "RPBE": -16.8}, "800 °C": {"r²SCAN": -9.1, "r²SCAN+rVV10": -8.8, "PBEsol": -10.9, "RPBE": -12.4}}}, "r²SCAN's lowest form": {"form": "The guest lies 1.85 Å from the nearest site, which is one of Ta.", "guest's nearest atoms' distances, Å": {"Ta": [2.13, 2.15, 2.16, 2.22, 2.22]}, "guest's Bader charge, e": -0.87, "guest's Bader volume, Å³": 7.9, "quanta of the guest's vibrations, meV": [47, 52, 54], "relaxation volume, Å³": 9.0, "strain energy of the fixed cell, eV": 0.02, "atoms around the guest (x y z from it, Å)": "Ta -1.03 1.86 0.05; Ta -0.46 -1.42 -1.55; Ta 1.44 -0.33 1.58; Ta 1.61 0.82 -1.29; Ta -1.51 -0.94 1.33; Ta -0.99 1.71 -2.65; Ta 2.24 -2.02 -1.38; Ta -0.94 1.71 2.70; Ta 0.61 -2.96 1.42; Ta 2.02 2.46 1.45"}}, "at a vacancy": {"site": "Ta has 5 kinds of site, and its lowest vacancy found is on the Wyckoff site 8i with or without the guest.", "lone vacancy's formation energy, eV": {"r²SCAN": 3.2, "r²SCAN+rVV10": 3.3, "PBEsol": 3.07, "RPBE": 2.98}, "solution energy, with the making of the vacancy, eV": {"from F₂ gas": {"static": {"r²SCAN": -0.41, "r²SCAN+rVV10": -0.41, "PBEsol": -0.14, "RPBE": 0.14}, "with zero-point energies": {"r²SCAN": -0.4, "r²SCAN+rVV10": -0.39, "PBEsol": -0.12, "RPBE": 0.16}}, "from HF, leaving H₂": {"static": {"r²SCAN": 2.41, "r²SCAN+rVV10": 2.41, "PBEsol": 2.66, "RPBE": 2.83}, "with zero-point energies": {"r²SCAN": 2.35, "r²SCAN+rVV10": 2.35, "PBEsol": 2.6, "RPBE": 2.77}}}, "binding energy, eV": {"static": {"r²SCAN": 1.7, "r²SCAN+rVV10": 1.72, "PBEsol": 1.7, "RPBE": 1.75}, "with zero-point energies": {"r²SCAN": 1.73, "r²SCAN+rVV10": 1.74, "PBEsol": 1.72, "RPBE": 1.77}}, "agreement": "r²SCAN, r²SCAN+rVV10, PBEsol and RPBE put the static binding energy from 1.70 to 1.75 eV, a spread of 3% of r²SCAN's value.", "log₁₀ of the vacancies per host atom that would trap half of the guests": {"100 °C": {"r²SCAN": -23.8, "r²SCAN+rVV10": -24.1, "PBEsol": -23.8, "RPBE": -24.4}, "400 °C": {"r²SCAN": -13.6, "r²SCAN+rVV10": -13.7, "PBEsol": -13.5, "RPBE": -13.9}, "800 °C": {"r²SCAN": -8.8, "r²SCAN+rVV10": -8.9, "PBEsol": -8.8, "RPBE": -9.0}}, "log₁₀ of the solubility in this form, with vacancies in equilibrium": {"under F₂": {"100 °C": {"r²SCAN": 0.9, "r²SCAN+rVV10": 0.9, "PBEsol": -2.8, "RPBE": -6.6}, "400 °C": {"r²SCAN": -1.4, "r²SCAN+rVV10": -1.4, "PBEsol": -3.5, "RPBE": -5.6}, "800 °C": {"r²SCAN": -2.4, "r²SCAN+rVV10": -2.5, "PBEsol": -3.7, "RPBE": -5.1}}, "under HF and H₂": {"100 °C": {"r²SCAN": -36.5, "r²SCAN+rVV10": -36.5, "PBEsol": -39.9, "RPBE": -42.3}, "400 °C": {"r²SCAN": -22.3, "r²SCAN+rVV10": -22.3, "PBEsol": -24.2, "RPBE": -25.5}, "800 °C": {"r²SCAN": -15.6, "r²SCAN+rVV10": -15.6, "PBEsol": -16.8, "RPBE": -17.7}}}, "in r²SCAN": {"form": "The guest lies 1.36 Å from the nearest site, which is one of Ta. Site with no atom of its own within 0.7 Å: Ta (1.4 Å from the guest).", "guest's nearest atoms' distances, Å": {"Ta": [2.19, 2.24, 2.28, 2.29]}, "guest's Bader charge, e": -0.84, "guest's Bader volume, Å³": 9.9, "quanta of the guest's vibrations, meV": [29, 34, 40], "relaxation volume, Å³": -4.0, "strain energy of the fixed cell, eV": 0.0, "atoms around the guest (x y z from it, Å)": "Ta -0.82 -1.11 1.71; Ta 2.23 -0.14 0.13; Ta -0.06 1.68 1.54; Ta 0.28 -1.93 -1.21; Ta -2.37 -1.29 -1.19; Ta -3.11 1.26 0.11; Ta 1.61 2.70 -1.21; Ta 2.29 -0.22 -2.51"}}}, "run_times": ["a perfect crystal, relaxed in r²SCAN in VASP, 3 runs (1 to 30 atoms): 60 to 4,807 s each on 32 vCPUs (AMD EPYC).", "a perfect crystal, relaxed in PBEsol in VASP, 2 runs (1 to 30 atoms): 65 to 2,966 s each on 32 vCPUs (AMD EPYC, Intel Xeon).", "a perfect crystal, relaxed in RPBE in VASP, 2 runs (1 to 30 atoms): 53 to 4,966 s each on 32 vCPUs (AMD EPYC, Intel Xeon).", "a perfect crystal, relaxed in r²SCAN+rVV10 in VASP, 2 runs (1 to 30 atoms): 73 to 3,848 s each on 32 vCPUs (AMD EPYC).", "a reference gas, relaxed in r²SCAN in VASP, with its vibrations, 3 runs (2 atoms): 197 to 355 s each on 16 vCPUs (AMD EPYC, Intel Xeon).", "a reference gas, relaxed in PBEsol in VASP, with its vibrations, 3 runs (2 atoms): 142 to 195 s each on 16 vCPUs (AMD EPYC, Intel Xeon).", "a reference gas, relaxed in RPBE in VASP, with its vibrations, 3 runs (2 atoms): 90 to 153 s each on 16 vCPUs (AMD EPYC).", "a reference gas, relaxed in r²SCAN+rVV10 in VASP, with its vibrations, 3 runs (2 atoms): 550 to 829 s each on 16 vCPUs (AMD EPYC).", "single points in r²SCAN and r²SCAN+rVV10 in VASP, with Bader charges by critic2, and r²SCAN's levels on the fine mesh, 10 runs (119 to 121 atoms): 7,136 to 15,836 s each on 32 vCPUs (AMD EPYC, Intel Xeon).", "a PBEsol single point in VASP, on the coarse mesh, 10 runs (119 to 121 atoms): 1,359 to 2,473 s each on 16 vCPUs (AMD EPYC, Intel Xeon).", "a RPBE single point in VASP, on the coarse mesh, 10 runs (119 to 121 atoms): 1,374 to 2,657 s each on 16 vCPUs (AMD EPYC, Intel Xeon).", "a search for forms and paths with the learned potential PET-OMat-S 1.0, which only proposes structures (121 atoms): 1,050 s on 8 vCPUs (Intel Xeon).", "a search for forms and paths with the learned potential PET-MAD-S 1.6, which only proposes structures (121 atoms): 1,555 s on 8 vCPUs (AMD EPYC).", "the choice of the next runs, with any further paths from the learned potential PET-OMat-S 1.0, 9 runs: 2 to 397 s each on 4 vCPUs (AMD EPYC, Intel Xeon).", "a r²SCAN single point in VASP, to screen a proposed structure, 74 runs (119 to 121 atoms): 945 to 3,053 s each on 16 vCPUs (AMD EPYC, Intel Xeon).", "a r²SCAN relaxation in VASP, with the guest's force constants, 5 runs (120 to 121 atoms): 3,785 to 10,877 s each on 32 vCPUs (AMD EPYC, Intel Xeon).", "a r²SCAN search for a saddle in VASP, with the guest's force constants and a descent to its ends, 9 runs (121 atoms): 9,369 to 34,606 s each on 32 vCPUs (AMD EPYC, Intel Xeon).", "a r²SCAN search for a saddle in VASP, from an elastic band, with the guest's force constants and a descent to its ends (121 atoms): 25,394 s on 32 vCPUs (AMD EPYC).", "a loose r²SCAN elastic band in VASP, to start a search for a saddle (121 atoms): 16,628 s on 32 vCPUs (AMD EPYC).", "a learned potential's force constants, which shape the optimiser's steps (121 atoms): 52 s on 16 vCPUs (AMD EPYC 9755).", "the choice of the next runs, with any further paths from the learned potential PET-OMat-S 1.0, 2 runs: 5 to 36 s each on 16 vCPUs (AMD EPYC 9755).", "PBEsol single points in VASP, with and without spin, 3 runs (120 to 121 atoms): 3,737 to 4,691 s each on 16 vCPUs (AMD EPYC, Intel Xeon).", "a search for single sites' forms with the learned potential PET-MAD-S 1.6, which only proposes structures (119 atoms): 1,420 s on 4 vCPUs (AMD EPYC).", "a search for single sites' forms with the learned potential PET-OMat-S 1.0, which only proposes structures (119 atoms): 773 s on 4 vCPUs (AMD EPYC).", "a r²SCAN relaxation in VASP, 4 runs (119 atoms): 1,493 to 4,038 s each on 32 vCPUs (AMD EPYC, Intel Xeon).", "a search for the guest's forms at a vacancy with the learned potential PET-OMat-S 1.0, which only proposes structures (120 atoms): 491 s on 8 vCPUs (Intel Xeon).", "a search for the guest's forms at a vacancy with the learned potential PET-MAD-S 1.6, which only proposes structures (120 atoms): 728 s on 8 vCPUs (Intel Xeon)."]}